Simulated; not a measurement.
{"formula": "Mg6HfO8", "space_group": "Fm-3m", "property": "orbital make-up of the electronic states", "method": {"name": "r²SCAN, with Löwdin's projections of the states", "program": "our DFT code", "known_error": "In our tests on 61 crystals, our DFT code and VASP agreed within 0.05 eV on a centre and 1 point on a share nine times in ten, but another choice of orbitals often changes a share by 10 to 60% of itself, and typically moves a centre by 0.1 eV, or by 0.3 for an early metal's d and 0.7 for a metal's p."}, "notes": ["Our DFT code projects the states on free atoms' orbitals, made orthogonal by Löwdin's method, and our own script averages over energy, so counts and shares are approximate.", "A shell's centre is the mean energy of the middle 80% of its filled states, over all its element's atoms, and its marks are the means around their 10% and 90% points. Its count includes its share of the bonds, so a formally empty shell has one too.", "What a shell has below the lowest energy that is counted, as in the 2s bands of N, O and F, is left out, so its count can be short.", "Energies are from the valence-band top, and states are counted down to −12 eV. A shell may have gaps between its marks, so its centre is a mean and needn't be a level. Weight in a distant band can pull a mark far out, and the centre too.", "The shares of the highest filled and the lowest empty state are means over any states that are degenerate with them. Those within 0.3 eV can differ, since a flatter band nearby can outweigh that state.", "These states are calculated without spin–orbit coupling, which would split Hf 5d.", "The remaining notes are on the crystal's structure and ground state.", "The gap in r²SCAN is typically 20 to 30% too narrow, by our tests."], "caution": "Some of these results are doubtful; see the notes after them.", "structure": {"cell": {"a": 8.563}, "sites": [["Mg", "24d", 0, 0.25, 0.25], ["Hf", "4a", 0, 0, 0], ["O", "8c", 0.25, 0.25, 0.25], ["O", "24e", 0.2393, 0, 0]], "relaxed_in": "r²SCAN", "starting_structure": "a guess, made by putting other elements into a structure that a learned potential had relaxed, and scaling its cell"}, "values": {"filled_shells": {"Hf 5d": {"electrons_per_atom": 1.9, "centre_eV": -3.31, "lower_mark_eV": -4.5, "upper_mark_eV": -1.7}, "O 2p": {"electrons_per_atom": 5.4, "centre_eV": -1.92, "lower_mark_eV": -3.8, "upper_mark_eV": -0.5}}, "shares_within_0.3_eV_of_the_valence_band_top_percent": {"O 2p": 97, "the rest": 3}, "shares_within_0.3_eV_of_the_conduction_band_bottom_percent": {"O 2p": 3, "the rest": 97}, "shares_of_the_highest_filled_state_percent": {"O 2p": 97, "the rest": 3}, "shares_of_the_lowest_empty_state_percent": {"the rest": 100}}, "ground_state": {"method": "r²SCAN", "program": "our DFT code", "energy_above_hull_meV_per_atom": 120, "magnetic_order": "none"}, "notes_on_the_results": {"notes": ["The rest of the states lies in shells that aren't named, such as most elements' outer s, or in no orbital, as between the atoms. At the conduction-band bottom it is so large that the named shells are a poor description. Most metals' empty p shells aren't projected on, so their neighbours' counts and shares take in part of that weight."]}, "run_times": {"this_property": ["Our DFT code, r²SCAN single point with density of states (15 atoms, 5×5×5 k-mesh, 11×11×11 k-mesh for the density of states): 7 s on 16 vCPUs (AMD EPYC)."]}}